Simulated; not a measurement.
{"material": "R3m MoS₂(0001) on P2₁/m PbTi₃O₇(001)", "family": "junctions of semiconductors and insulators", "design": {"substrate": "PbTi3O7", "film": "MoS2 R3m", "fit": 1}, "method": "One abrupt interface between two stoichiometric slabs in vacuum, at 0 K, with the film strained to the substrate. Indices are on the axes of each space group's standard setting. Each crystal was relaxed beforehand in r²SCAN+rVV10 in VASP. The learned potential PET-MAD ranked its faces and endings, and with D3 chose the arrangement, and but for magnetic metals and some other magnets set the film's thinning and inner displacements and each slab's far face, which DFT holds as they are. r²SCAN+rVV10 in our DFT code (PAW, 480 eV, dipole correction) relaxed up to 6 Å on each side of the interface, and the same atoms of each slab alone, for up to three pairs of endings. The values are those of the pair with the highest work of separation less the cost of its two cuts, which is the potential's less what the bare slabs gain in DFT. Band edges are those of the unstrained bulk crystals in HSE06, plus any spin–orbit shift from r²SCAN in VASP, lined up by the atoms' potentials in each slab's middle, and followed to the interface along any field there.", "check_against_measurements": {"summary": "The valence offsets were compared with published measurements on 103 pairs, whatever face was measured, and the conduction offsets on 40, many of them derived from measured gaps. They were 0.91 and 0.93 eV off (root mean square). Half of the valence offsets were within 0.38 eV, but 19 missed by over 1 eV, and the worst by 3.9 eV. Sorted afterwards, those with a face that is said to be made neutral by a partly filled plane, or with a warning of a field, did no better than predicting no change, and those with a gap of over 6 eV were about 1.2 eV off. The work and the dipole are unchecked. About a fifth of the library was added after this comparison: most of its magnets, ordered alloys and semimetals, every crystal of over 24 atoms, and those with Pr, Nd or a noble gas.", "properties": {"valence offset": {"bar": "missed, with a mean error in a change of 0.92 eV, against a bar of 0.35 and 1.76 for predicting no change", "least_change_taken_as_resolved": "0.95 eV"}, "conduction offset": {"bar": "missed, with a mean error in a change of 0.70 eV, against a bar of 0.35 and 1.42 for predicting no change", "least_change_taken_as_resolved": "0.95 eV"}}}, "known_limit": "Our DFT code often warns that a k-mesh, which is shifted off Γ, lacks the crystal's symmetry. For 107 bulk crystals with that warning, the HSE06 gaps were within 0.1 eV of VASP's. Its effect on the slabs is untested.", "warnings": ["Nothing tests how far the two crystals would react in time, or whether this interface could be grown. Other faces, endings or oxygen contents can give very different values."], "substrate": {"formula": "PbTi3O7", "space_group": "P2_1/m", "lattice_lengths_A": [6.585, 3.808, 10.722], "face": "(001)", "cells_in_the_ending": 1, "outer_planes_before_relaxing": "O, TiO at 0.8 Å, O at 1.0 Å, Ti at 1.6 Å", "on_the_relaxed_bare_face": "each element's outermost atom lies at a depth of 0.0 Å for O, 0.7 Å for Ti and 5.8 Å for Pb", "hse06_gap_eV": 3.29, "r2scan_rvv10_gap_without_spin_orbit_coupling_eV": 2.32, "spin_orbit_coupling_included": true, "bare_ionisation_energy_eV": 7.18, "bare_electron_affinity_eV": 3.9}, "film": {"formula": "MoS2", "space_group": "R3m", "lattice_lengths_A": [3.178, 3.178, 18.608], "face": "(0001)", "cells_in_the_ending": 1, "outer_planes_before_relaxing": "S, Mo at 1.6 Å", "on_the_relaxed_bare_face": "each element's outermost atom lies at a depth of 0.0 Å for S and 1.5 Å for Mo", "note": "The lattice lengths are the unstrained crystal's, and the bare levels the strained film's.", "hse06_gap_eV": 1.41, "r2scan_rvv10_gap_without_spin_orbit_coupling_eV": 1.02, "spin_orbit_coupling_included": true, "bare_ionisation_energy_eV": 5.91, "bare_electron_affinity_eV": 4.5}, "fit": "8 cells of MoS₂(0001) on 3 of PbTi₃O₇(001), with [1-210] along [100], in 75.2 Å² and 228 atoms; the film is strained by +3.8% and +3.6% in the plane and −1.7% along its normal", "values": {"valence_offset_eV": 1.13, "conduction_offset_eV": -0.75, "work_of_separation_J_per_m2": 0.3, "shortest_distance_across_A": 2.82, "interface_dipole_eV": -0.14, "alignment": "straddling (type I), with the lower conduction edge in MoS₂ and the higher valence edge in MoS₂"}, "standard_errors": {"work_of_separation_J_per_m2": 0.01, "valence_offset_eV": 0.41, "conduction_offset_eV": 0.41, "interface_dipole_eV": 0.14, "shortest_distance_across_A": 0.14}, "definitions": {"valence_offset_eV": "The film's valence edge less the substrate's.", "conduction_offset_eV": "The film's conduction edge less the substrate's.", "work_of_separation_J_per_m2": "The energy to part the interface into two relaxed slabs, with the film still strained.", "shortest_distance_across_A": "The shortest distance between an atom of the substrate and one of the film.", "interface_dipole_eV": "How far joining raises the film's levels against the substrate's, from where a common vacuum level puts them.", "standard_errors": "Rough allowances for tied endings, a field in a slab, charge in r²SCAN's bands or a semimetal's gap on the k-mesh. They aren't statistical, and leave out the method's own error."}, "search": ["the learned potential PET-MAD, with D3's dispersion, relaxed 32 placings of 2 pairs of endings, and has a work of separation of 0.39 J/m² for this one", "PbTi₃O₇ ends, before relaxing and in one cell of its face, in O, TiO at 0.8 Å, O at 1.0 Å, Ti at 1.6 Å", "MoS₂ ends, before relaxing and in one cell of its face, in S, Mo at 1.6 Å"], "other_endings": ["in the same DFT with PbTi₃O₇ ending in PbO, TiO at 0.9 Å, O at 1.3 Å, O₂ at 2.5 Å, which ranks 0.01 J/m² behind: valence offset +0.31 eV, conduction offset −1.57 eV, dipole +0.13 eV and work of separation 0.29 J/m², with a bare ionisation energy of 6.09 eV for PbTi₃O₇ and S–O nearest across (its joined cell's furthest atom, of Pb, moved 0.77 Å)", "another pair of endings ties with the first, in this ranking or in the potential's alone, so its values could have come first"], "bonding": "shortest distance across 2.82 Å (S–O, the film's atom first); contacts within 1.17 times their covalent radii and 0.7 Å of both atoms' shortest: none", "structure": {"cell_A": [[0.0, 6.585, 0.0], [-11.424, 0.0, 0.0], [0.0, 0.0, 57.6]], "symbols": "O Pb Ti O O O O Ti Pb O O Ti O O Ti O O Ti O O Ti O O Pb Ti O O O O Ti Pb O O Ti O O Ti O O Ti O O Ti O O Pb Ti O O O O Ti Pb O O Ti O O Ti O O Ti O O Ti O O Pb Ti O O O O Ti Pb O O Ti O O Ti O O Ti O O Ti O O Pb Ti O O O O Ti Pb O O Ti O O Ti O O Ti O O Ti O O Pb Ti O O O O Ti Pb O O Ti O O Ti O O Ti O O Ti O S Mo S S Mo S S Mo S S Mo S S Mo S S Mo S S Mo S S Mo S S Mo S S Mo S S Mo S S Mo S S Mo S S Mo S S Mo S S Mo S S Mo S S Mo S S Mo S S Mo S S Mo S S Mo S S Mo S S Mo S S Mo S S Mo S S Mo S S Mo S S Mo S S Mo S S Mo S S Mo S", "substrate_atoms": 132, "positions_from_the_learned_potential_A": [[-4.76, 1.17, 6.78], [-6.67, 2.67, 7.04], [-4.76, 6.39, 7.99], [-6.67, 6.57, 8.28], [-4.76, 4.56, 7.94], [-6.67, 2.52, 9.35], [-4.76, 0.56, 9.8], [-6.67, 0.78, 10.07], [-4.76, 3.82, 10.19], [-6.67, 5.47, 10.79], [-6.67, 1.13, 11.97], [-6.66, 5.73, 12.59], [-6.66, 3.81, 12.88], [-4.76, 5.81, 12.99], [-6.66, 2.18, 13.56], [-4.76, 1.92, 14.02], [-6.66, 0.09, 14.47], [-4.76, 6.42, 14.93], [-6.66, 2.79, 15.49], [-4.76, 4.78, 15.61], [-4.76, 2.87, 15.9], [-4.76, 0.89, 16.52], [-4.76, 3.15, 17.69], [-6.66, 4.88, 17.94], [-4.76, 1.28, 18.48], [-6.66, 1.48, 18.76], [-4.76, 6.07, 18.96], [-6.66, 4.05, 20.13], [-4.76, 2.05, 20.33], [-6.66, 2.26, 20.62], [-4.76, 5.24, 21.15], [-6.66, 0.38, 21.4], [-6.67, 2.6, 22.56], [-6.66, 0.64, 23.21], [-6.67, 5.3, 23.37], [-4.76, 0.67, 23.67], [-6.67, 3.7, 24.07], [-4.76, 3.56, 24.5], [-6.67, 1.55, 25.08], [-4.77, 1.22, 25.65], [-6.67, 4.35, 25.95], [-4.78, 6.24, 26.45], [-4.78, 4.28, 26.26], [-4.84, 2.6, 26.94], [-0.95, 1.17, 6.78], [-2.86, 2.67, 7.04], [-0.96, 6.39, 7.99], [-2.86, 6.57, 8.28], [-0.95, 4.56, 7.94], [-2.86, 2.52, 9.35], [-0.96, 0.56, 9.8], [-2.86, 0.78, 10.07], [-0.95, 3.82, 10.19], [-2.86, 5.47, 10.79], [-2.86, 1.13, 11.97], [-2.86, 5.73, 12.59], [-2.86, 3.81, 12.88], [-0.95, 5.81, 12.99], [-2.86, 2.18, 13.56], [-0.95, 1.92, 14.02], [-2.86, 0.09, 14.47], [-0.95, 6.42, 14.93], [-2.86, 2.79, 15.49], [-0.95, 4.78, 15.61], [-0.95, 2.87, 15.9], [-0.95, 0.89, 16.52], [-0.95, 3.15, 17.69], [-2.86, 4.88, 17.94], [-0.95, 1.28, 18.48], [-2.86, 1.48, 18.76], [-0.95, 6.07, 18.96], [-2.86, 4.05, 20.13], [-0.95, 2.05, 20.33], [-2.86, 2.26, 20.62], [-0.95, 5.24, 21.15], [-2.86, 0.38, 21.4], [-2.85, 2.6, 22.58], [-2.85, 0.64, 23.22], [-2.85, 5.3, 23.41], [-0.96, 0.67, 23.68], [-2.85, 3.7, 24.1], [-0.96, 3.54, 24.54], [-2.86, 1.53, 25.11], [-0.95, 1.17, 25.67], [-2.86, 4.29, 26.02], [-0.95, 6.19, 26.47], [-0.97, 4.22, 26.33], [-0.94, 2.53, 26.98], [-8.57, 1.17, 6.78], [-10.48, 2.67, 7.04], [-8.57, 6.39, 7.99], [-10.48, 6.57, 8.28], [-8.57, 4.56, 7.94], [-10.48, 2.52, 9.35], [-8.57, 0.56, 9.8], [-10.47, 0.78, 10.07], [-8.57, 3.82, 10.19], [-10.48, 5.47, 10.79], [-10.47, 1.13, 11.97], [-10.47, 5.73, 12.59], [-10.47, 3.81, 12.88], [-8.57, 5.81, 12.99], [-10.47, 2.18, 13.56], [-8.57, 1.92, 14.02], [-10.47, 0.09, 14.47], [-8.57, 6.42, 14.93], [-10.47, 2.79, 15.49], [-8.57, 4.78, 15.61], [-8.57, 2.87, 15.9], [-8.57, 0.89, 16.52], [-8.57, 3.15, 17.69], [-10.47, 4.88, 17.94], [-8.57, 1.28, 18.48], [-10.47, 1.48, 18.76], [-8.57, 6.07, 18.96], [-10.47, 4.05, 20.13], [-8.57, 2.05, 20.33], [-10.47, 2.26, 20.62], [-8.57, 5.24, 21.15], [-10.47, 0.38, 21.4], [-10.49, 2.6, 22.58], [-10.46, 0.64, 23.22], [-10.5, 5.3, 23.41], [-8.57, 0.67, 23.67], [-10.49, 3.7, 24.1], [-8.58, 3.56, 24.5], [-10.47, 1.53, 25.11], [-8.56, 1.22, 25.66], [-10.48, 4.3, 26.01], [-8.56, 6.24, 26.46], [-8.57, 4.28, 26.27], [-8.51, 2.6, 26.95], [-6.81, 4.13, 50.82], [-4.9, 4.13, 49.29], [-6.81, 4.13, 47.77], [-7.76, 2.48, 44.76], [-5.86, 2.48, 43.23], [-7.76, 2.48, 41.71], [-5.86, 2.48, 38.66], [-6.81, 4.12, 37.13], [-5.86, 2.48, 35.61], [-6.8, 4.12, 32.59], [-4.88, 4.12, 31.08], [-6.79, 4.12, 29.54], [-3.95, 2.48, 50.82], [-2.05, 2.48, 49.29], [-3.95, 2.48, 47.77], [-4.9, 0.83, 44.76], [-3.0, 0.83, 43.23], [-4.9, 0.83, 41.71], [-3.0, 0.83, 38.66], [-3.95, 2.48, 37.13], [-3.0, 0.83, 35.61], [-3.94, 2.48, 32.61], [-2.03, 2.48, 31.1], [-3.9, 2.47, 29.59], [-6.81, 0.83, 50.82], [-4.9, 0.83, 49.29], [-6.81, 0.84, 47.77], [-7.76, 5.77, 44.76], [-5.86, 5.77, 43.23], [-7.76, 5.77, 41.71], [-5.86, 5.77, 38.66], [-6.81, 0.83, 37.13], [-5.86, 5.77, 35.61], [-6.8, 0.83, 32.59], [-4.89, 0.83, 31.08], [-6.79, 0.83, 29.54], [-3.95, 5.77, 50.82], [-2.05, 5.77, 49.29], [-3.95, 5.78, 47.77], [-4.9, 4.12, 44.76], [-3.0, 4.12, 43.23], [-4.9, 4.13, 41.71], [-3.0, 4.12, 38.66], [-3.95, 5.77, 37.13], [-3.0, 4.13, 35.61], [-3.95, 5.77, 32.61], [-2.03, 5.78, 31.1], [-3.92, 5.76, 29.56], [-1.1, 4.13, 50.82], [-10.62, 4.13, 49.29], [-1.1, 4.13, 47.77], [-2.05, 2.48, 44.76], [-0.14, 2.48, 43.23], [-2.05, 2.48, 41.71], [-0.14, 2.48, 38.66], [-1.1, 4.12, 37.13], [-0.14, 2.48, 35.61], [-1.08, 4.13, 32.61], [-10.6, 4.12, 31.09], [-1.08, 4.15, 29.57], [-9.66, 2.48, 50.82], [-7.76, 2.48, 49.29], [-9.67, 2.48, 47.77], [-10.62, 0.83, 44.76], [-8.71, 0.83, 43.23], [-10.62, 0.83, 41.71], [-8.71, 0.83, 38.66], [-9.66, 2.48, 37.13], [-8.71, 0.83, 35.61], [-9.64, 2.48, 32.61], [-7.75, 2.47, 31.06], [-9.68, 2.47, 29.57], [-1.1, 0.83, 50.82], [-10.62, 0.83, 49.29], [-1.1, 0.84, 47.77], [-2.05, 5.77, 44.76], [-0.14, 5.77, 43.23], [-2.05, 5.77, 41.71], [-0.14, 5.77, 38.66], [-1.1, 0.83, 37.13], [-0.14, 5.77, 35.61], [-1.08, 0.83, 32.63], [-10.61, 0.83, 31.09], [-1.09, 0.83, 29.58], [-9.66, 5.77, 50.82], [-7.76, 5.77, 49.29], [-9.67, 5.78, 47.77], [-10.62, 4.12, 44.76], [-8.71, 4.12, 43.23], [-10.62, 4.13, 41.71], [-8.71, 4.12, 38.66], [-9.66, 5.77, 37.13], [-8.71, 4.13, 35.61], [-9.64, 5.77, 32.6], [-7.74, 5.77, 31.06], [-9.65, 5.76, 29.56]], "relaxed_positions_A": [[-4.76, 1.17, 6.78], [-6.67, 2.67, 7.04], [-4.76, 6.39, 7.99], [-6.67, 6.57, 8.28], [-4.76, 4.56, 7.94], [-6.67, 2.52, 9.35], [-4.76, 0.56, 9.8], [-6.67, 0.78, 10.07], [-4.76, 3.82, 10.19], [-6.67, 5.47, 10.79], [-6.67, 1.13, 11.97], [-6.66, 5.73, 12.59], [-6.66, 3.81, 12.88], [-4.76, 5.81, 12.99], [-6.66, 2.18, 13.56], [-4.76, 1.92, 14.02], [-6.66, 0.09, 14.47], [-4.76, 6.42, 14.93], [-6.66, 2.79, 15.49], [-4.76, 4.78, 15.61], [-4.76, 2.87, 15.9], [-4.76, 0.89, 16.52], [-4.76, 3.15, 17.69], [-6.66, 4.88, 17.94], [-4.76, 1.28, 18.48], [-6.66, 1.48, 18.76], [-4.76, 6.07, 18.96], [-6.66, 4.05, 20.13], [-4.76, 2.05, 20.33], [-6.66, 2.26, 20.62], [-4.76, 5.24, 21.15], [-6.66, 0.38, 21.4], [-6.67, 2.6, 22.56], [-6.67, 0.65, 23.22], [-6.67, 5.31, 23.37], [-4.76, 0.68, 23.67], [-6.67, 3.71, 24.08], [-4.76, 3.58, 24.5], [-6.67, 1.57, 25.07], [-4.77, 1.22, 25.65], [-6.67, 4.35, 25.95], [-4.78, 6.24, 26.45], [-4.77, 4.28, 26.27], [-4.83, 2.6, 26.94], [-0.95, 1.17, 6.78], [-2.86, 2.67, 7.04], [-0.96, 6.39, 7.99], [-2.86, 6.57, 8.28], [-0.95, 4.56, 7.94], [-2.86, 2.52, 9.35], [-0.96, 0.56, 9.8], [-2.86, 0.78, 10.07], [-0.95, 3.82, 10.19], [-2.86, 5.47, 10.79], [-2.86, 1.13, 11.97], [-2.86, 5.73, 12.59], [-2.86, 3.81, 12.88], [-0.95, 5.81, 12.99], [-2.86, 2.18, 13.56], [-0.95, 1.92, 14.02], [-2.86, 0.09, 14.47], [-0.95, 6.42, 14.93], [-2.86, 2.79, 15.49], [-0.95, 4.78, 15.61], [-0.95, 2.87, 15.9], [-0.95, 0.89, 16.52], [-0.95, 3.15, 17.69], [-2.86, 4.88, 17.94], [-0.95, 1.28, 18.48], [-2.86, 1.48, 18.76], [-0.95, 6.07, 18.96], [-2.86, 4.05, 20.13], [-0.95, 2.05, 20.33], [-2.86, 2.26, 20.62], [-0.95, 5.24, 21.15], [-2.86, 0.38, 21.4], [-2.85, 2.61, 22.58], [-2.86, 0.66, 23.23], [-2.84, 5.31, 23.41], [-0.95, 0.68, 23.68], [-2.84, 3.71, 24.1], [-0.96, 3.55, 24.55], [-2.86, 1.55, 25.1], [-0.95, 1.18, 25.68], [-2.86, 4.3, 26.02], [-0.95, 6.2, 26.47], [-0.96, 4.22, 26.35], [-0.95, 2.52, 26.98], [-8.57, 1.17, 6.78], [-10.48, 2.67, 7.04], [-8.57, 6.39, 7.99], [-10.48, 6.57, 8.28], [-8.57, 4.56, 7.94], [-10.48, 2.52, 9.35], [-8.57, 0.56, 9.8], [-10.47, 0.78, 10.07], [-8.57, 3.82, 10.19], [-10.48, 5.47, 10.79], [-10.47, 1.13, 11.97], [-10.47, 5.73, 12.59], [-10.47, 3.81, 12.88], [-8.57, 5.81, 12.99], [-10.47, 2.18, 13.56], [-8.57, 1.92, 14.02], [-10.47, 0.09, 14.47], [-8.57, 6.42, 14.93], [-10.47, 2.79, 15.49], [-8.57, 4.78, 15.61], [-8.57, 2.87, 15.9], [-8.57, 0.89, 16.52], [-8.57, 3.15, 17.69], [-10.47, 4.88, 17.94], [-8.57, 1.28, 18.48], [-10.47, 1.48, 18.76], [-8.57, 6.07, 18.96], [-10.47, 4.05, 20.13], [-8.57, 2.05, 20.33], [-10.47, 2.26, 20.62], [-8.57, 5.24, 21.15], [-10.47, 0.38, 21.4], [-10.48, 2.61, 22.58], [-10.48, 0.66, 23.23], [-10.49, 5.31, 23.41], [-8.57, 0.68, 23.68], [-10.49, 3.71, 24.1], [-8.58, 3.58, 24.51], [-10.47, 1.54, 25.1], [-8.56, 1.22, 25.66], [-10.48, 4.3, 26.02], [-8.56, 6.24, 26.46], [-8.56, 4.27, 26.28], [-8.51, 2.59, 26.95], [-6.79, 4.12, 50.84], [-4.89, 4.12, 49.32], [-6.8, 4.12, 47.8], [-7.75, 2.47, 44.78], [-5.84, 2.47, 43.26], [-7.75, 2.48, 41.74], [-5.84, 2.47, 38.68], [-6.79, 4.12, 37.16], [-5.84, 2.48, 35.64], [-6.79, 4.12, 32.59], [-4.88, 4.11, 31.08], [-6.79, 4.12, 29.55], [-3.94, 2.48, 50.84], [-2.03, 2.48, 49.32], [-3.94, 2.48, 47.8], [-4.89, 0.83, 44.78], [-2.99, 0.83, 43.26], [-4.89, 0.83, 41.74], [-2.99, 0.83, 38.68], [-3.94, 2.47, 37.16], [-2.99, 0.83, 35.64], [-3.94, 2.47, 32.62], [-2.02, 2.48, 31.11], [-3.9, 2.46, 29.6], [-6.79, 0.83, 50.84], [-4.89, 0.83, 49.32], [-6.8, 0.83, 47.8], [-7.75, 5.77, 44.78], [-5.84, 5.77, 43.26], [-7.75, 5.77, 41.74], [-5.84, 5.77, 38.68], [-6.79, 0.83, 37.16], [-5.84, 5.77, 35.64], [-6.79, 0.83, 32.59], [-4.89, 0.83, 31.08], [-6.79, 0.83, 29.54], [-3.94, 5.77, 50.84], [-2.03, 5.77, 49.32], [-3.94, 5.77, 47.8], [-4.89, 4.12, 44.78], [-2.99, 4.12, 43.26], [-4.89, 4.12, 41.74], [-2.99, 4.12, 38.68], [-3.94, 5.77, 37.16], [-2.99, 4.12, 35.64], [-3.95, 5.76, 32.61], [-2.03, 5.78, 31.11], [-3.92, 5.76, 29.57], [-1.08, 4.12, 50.84], [-10.6, 4.12, 49.32], [-1.08, 4.12, 47.8], [-2.03, 2.47, 44.78], [-0.13, 2.47, 43.26], [-2.03, 2.48, 41.74], [-0.13, 2.47, 38.68], [-1.08, 4.12, 37.16], [-0.13, 2.48, 35.64], [-1.07, 4.13, 32.62], [-10.6, 4.12, 31.1], [-1.08, 4.15, 29.58], [-9.65, 2.48, 50.84], [-7.75, 2.48, 49.32], [-9.65, 2.48, 47.8], [-10.6, 0.83, 44.78], [-8.7, 0.83, 43.26], [-10.6, 0.83, 41.74], [-8.7, 0.83, 38.68], [-9.65, 2.47, 37.16], [-8.7, 0.83, 35.64], [-9.64, 2.47, 32.61], [-7.75, 2.47, 31.07], [-9.68, 2.47, 29.59], [-1.08, 0.83, 50.84], [-10.6, 0.83, 49.32], [-1.08, 0.83, 47.8], [-2.03, 5.77, 44.78], [-0.13, 5.77, 43.26], [-2.03, 5.77, 41.74], [-0.13, 5.77, 38.68], [-1.08, 0.83, 37.16], [-0.13, 5.77, 35.64], [-1.08, 0.83, 32.63], [-10.61, 0.83, 31.1], [-1.08, 0.83, 29.59], [-9.65, 5.77, 50.84], [-7.75, 5.77, 49.32], [-9.65, 5.77, 47.8], [-10.6, 4.12, 44.78], [-8.7, 4.12, 43.26], [-10.6, 4.12, 41.74], [-8.7, 4.12, 38.68], [-9.65, 5.77, 37.16], [-8.7, 4.12, 35.64], [-9.63, 5.77, 32.61], [-7.74, 5.77, 31.07], [-9.66, 5.76, 29.57]], "largest_force_eV_per_A": 0.05}, "run_times": ["structure search with the learned potential PET-MAD and D3 (228 atoms): 402 s on 16 vCPUs (AMD EPYC).", "r²SCAN+rVV10 potentials and edges of a bulk crystal in our DFT code, 2 runs (3 to 22 atoms): 9 to 18 s each on 16 vCPUs (AMD EPYC).", "HSE06 band edges of a bulk crystal in our DFT code (22 atoms): 10 s on 60 vCPUs (AMD EPYC).", "HSE06 band edges of a bulk crystal in our DFT code (3 atoms): 17 s on 16 vCPUs (AMD EPYC).", "r²SCAN+rVV10 relaxation of a slab in our DFT code, 5 runs (96 to 228 atoms): 89 to 2,384 s each on 16 vCPUs (AMD EPYC, Intel Xeon).", "r²SCAN+rVV10 single point of a slab in our DFT code, 5 runs (96 to 228 atoms): 17 to 795 s each on 16 vCPUs (AMD EPYC, Intel Xeon)."]}